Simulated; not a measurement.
{"series": "Ordered monolayers: R–PO(OH)₂ → RPO₃H* + ½ H₂; bare Rh(111); 4.02 molecules per nm²", "what_changes": "the tail", "about": "These values are gathered from the members' own records, and the series may have further members that aren't given here. A pair of members is compared in the methods that have both. The methods disagree on it if two put it in opposite orders, each by more than any stated margin, and it's otherwise too close to tell if one is within that margin. Signs are counted likewise. A percentage is null where the mean size is within the margin. Agreement between methods doesn't show that they're right.", "quantities": [{"quantity": "the energy of the equation, per molecule, in eV", "methods_and_checks": ["Plane-wave PAW DFT in VASP 6.6.1, at 0 K with no vibrations. rev-vdW-DF2 relaxed the structures, and r²SCAN+rVV10, optB88-vdW and BEEF-vdW are single points on those. These calculations missed our marks against measured monolayers, as their changes of work function are off by 69 to 87%, mostly too negative, and their energies are unchecked. A second, harder search of 55 random layers found a packing over 0.1 eV lower for 3 of them, by up to 0.3 eV (16%). It moved their changes of work function, which depend strongly on the packing, by about 0.14 eV (12%) on average, and by up to 1.6 eV."], "members": [{"member": "R = ethyl", "rev-vdW-DF2": -1.62, "r²SCAN+rVV10": -1.91, "optB88-vdW": -1.81, "BEEF-vdW": -1.08}, {"member": "R = butyl", "rev-vdW-DF2": -1.75, "r²SCAN+rVV10": -2.04, "optB88-vdW": -2.0, "BEEF-vdW": -1.16}, {"member": "R = pentafluorophenyl", "rev-vdW-DF2": -1.95, "r²SCAN+rVV10": -2.34, "optB88-vdW": -2.27, "BEEF-vdW": -1.42}, {"member": "R = phenyl", "rev-vdW-DF2": -1.86, "r²SCAN+rVV10": -2.15, "optB88-vdW": -2.12, "BEEF-vdW": -1.33}, {"member": "R = benzyl", "rev-vdW-DF2": -1.81, "r²SCAN+rVV10": -2.14, "optB88-vdW": -2.09, "BEEF-vdW": -1.19}, {"member": "R = octyl", "rev-vdW-DF2": -2.08, "r²SCAN+rVV10": -2.38, "optB88-vdW": -2.47, "BEEF-vdW": -1.4}, {"member": "R = 11-aminoundecyl", "rev-vdW-DF2": -2.45, "r²SCAN+rVV10": -2.78, "optB88-vdW": -2.97, "BEEF-vdW": -1.6}, {"member": "R = 11-hydroxyundecyl", "rev-vdW-DF2": -2.42, "r²SCAN+rVV10": -2.74, "optB88-vdW": -2.94, "BEEF-vdW": -1.72}, {"member": "R = undec-10-enyl", "rev-vdW-DF2": -2.31, "r²SCAN+rVV10": -2.63, "optB88-vdW": -2.79, "BEEF-vdW": -1.52}, {"member": "R = undecyl", "rev-vdW-DF2": -2.33, "r²SCAN+rVV10": -2.6, "optB88-vdW": -2.82, "BEEF-vdW": -1.72}, {"member": "R = 12,12,12-trifluorododecyl", "rev-vdW-DF2": -2.44, "r²SCAN+rVV10": -2.78, "optB88-vdW": -3.01, "BEEF-vdW": -1.78}, {"member": "R = biphenyl-4-yl", "rev-vdW-DF2": -2.27, "r²SCAN+rVV10": -2.58, "optB88-vdW": -2.67, "BEEF-vdW": -1.6}, {"member": "R = dodecyl", "rev-vdW-DF2": -2.4, "r²SCAN+rVV10": -2.7, "optB88-vdW": -2.92, "BEEF-vdW": -1.7}, {"member": "R = octadecyl", "rev-vdW-DF2": -2.94, "r²SCAN+rVV10": -3.24, "optB88-vdW": -3.68, "BEEF-vdW": -2.14}], "agreement": {"margin": 0.1, "all methods": {"on_each_member's_sign": {"agree": 14, "disagree": 0}, "on_each_pair's_order": {"agree": 67, "disagree": 1, "too_close_to_tell": 23}}, "r²SCAN+rVV10 against rev-vdW-DF2": {"on_each_member's_sign": {"agree": 14, "disagree": 0}, "on_each_pair's_order": {"agree": 75, "disagree": 0, "too_close_to_tell": 16}, "mean_difference": -0.313, "mean_absolute_difference_as_percent_of_the_mean_size": 14.3, "mean_absolute_difference_in_changes_between_members_as_percent_of_their_mean_size": 7.8}, "optB88-vdW against rev-vdW-DF2": {"on_each_member's_sign": {"agree": 14, "disagree": 0}, "on_each_pair's_order": {"agree": 76, "disagree": 0, "too_close_to_tell": 15}, "mean_difference": -0.424, "mean_absolute_difference_as_percent_of_the_mean_size": 19.4, "mean_absolute_difference_in_changes_between_members_as_percent_of_their_mean_size": 42.9}, "BEEF-vdW against rev-vdW-DF2": {"on_each_member's_sign": {"agree": 14, "disagree": 0}, "on_each_pair's_order": {"agree": 67, "disagree": 1, "too_close_to_tell": 23}, "mean_difference": 0.662, "mean_absolute_difference_as_percent_of_the_mean_size": 30.3, "mean_absolute_difference_in_changes_between_members_as_percent_of_their_mean_size": 28.8}}}, {"quantity": "the change of work function, in eV", "methods_and_checks": ["Plane-wave PAW DFT in VASP 6.6.1, at 0 K with no vibrations. rev-vdW-DF2 relaxed the structures, and r²SCAN+rVV10, optB88-vdW and BEEF-vdW are single points on those. These calculations missed our marks against measured monolayers, as their changes of work function are off by 69 to 87%, mostly too negative, and their energies are unchecked. A second, harder search of 55 random layers found a packing over 0.1 eV lower for 3 of them, by up to 0.3 eV (16%). It moved their changes of work function, which depend strongly on the packing, by about 0.14 eV (12%) on average, and by up to 1.6 eV."], "members": [{"member": "R = ethyl", "rev-vdW-DF2": -1.62, "r²SCAN+rVV10": -1.53, "optB88-vdW": -1.57, "BEEF-vdW": -1.41}, {"member": "R = butyl", "rev-vdW-DF2": -1.67, "r²SCAN+rVV10": -1.58, "optB88-vdW": -1.62, "BEEF-vdW": -1.47}, {"member": "R = pentafluorophenyl", "rev-vdW-DF2": -0.41, "r²SCAN+rVV10": -0.37, "optB88-vdW": -0.34, "BEEF-vdW": -0.15}, {"member": "R = phenyl", "rev-vdW-DF2": -1.72, "r²SCAN+rVV10": -1.65, "optB88-vdW": -1.67, "BEEF-vdW": -1.5}, {"member": "R = benzyl", "rev-vdW-DF2": -1.67, "r²SCAN+rVV10": -1.58, "optB88-vdW": -1.63, "BEEF-vdW": -1.46}, {"member": "R = octyl", "rev-vdW-DF2": -1.62, "r²SCAN+rVV10": -1.54, "optB88-vdW": -1.6, "BEEF-vdW": -1.43}, {"member": "R = 11-aminoundecyl", "rev-vdW-DF2": -2.07, "r²SCAN+rVV10": -1.99, "optB88-vdW": -2.03, "BEEF-vdW": -1.86}, {"member": "R = 11-hydroxyundecyl", "rev-vdW-DF2": -1.63, "r²SCAN+rVV10": -1.56, "optB88-vdW": -1.6, "BEEF-vdW": -1.43}, {"member": "R = undec-10-enyl", "rev-vdW-DF2": -1.47, "r²SCAN+rVV10": -1.38, "optB88-vdW": -1.43, "BEEF-vdW": -1.26}, {"member": "R = undecyl", "rev-vdW-DF2": -1.32, "r²SCAN+rVV10": -1.24, "optB88-vdW": -1.29, "BEEF-vdW": -1.13}, {"member": "R = 12,12,12-trifluorododecyl", "rev-vdW-DF2": -0.7, "r²SCAN+rVV10": -0.61, "optB88-vdW": -0.66, "BEEF-vdW": -0.49}, {"member": "R = biphenyl-4-yl", "rev-vdW-DF2": -1.69, "r²SCAN+rVV10": -1.63, "optB88-vdW": -1.65, "BEEF-vdW": -1.49}, {"member": "R = dodecyl", "rev-vdW-DF2": -1.88, "r²SCAN+rVV10": -1.8, "optB88-vdW": -1.84, "BEEF-vdW": -1.68}, {"member": "R = octadecyl", "rev-vdW-DF2": -1.83, "r²SCAN+rVV10": -1.75, "optB88-vdW": -1.79, "BEEF-vdW": -1.62}], "agreement": {"margin": 0.3, "all methods": {"on_each_member's_sign": {"agree": 13, "disagree": 0, "too_close_to_tell": 1}, "on_each_pair's_order": {"agree": 41, "disagree": 0, "too_close_to_tell": 50}}, "r²SCAN+rVV10 against rev-vdW-DF2": {"on_each_member's_sign": {"agree": 14, "disagree": 0}, "on_each_pair's_order": {"agree": 42, "disagree": 0, "too_close_to_tell": 49}, "mean_difference": 0.0779, "mean_absolute_difference_as_percent_of_the_mean_size": 5.1, "mean_absolute_difference_in_changes_between_members_as_percent_of_their_mean_size": 3.3}, "optB88-vdW against rev-vdW-DF2": {"on_each_member's_sign": {"agree": 14, "disagree": 0}, "on_each_pair's_order": {"agree": 42, "disagree": 0, "too_close_to_tell": 49}, "mean_difference": 0.0414, "mean_absolute_difference_as_percent_of_the_mean_size": 2.7, "mean_absolute_difference_in_changes_between_members_as_percent_of_their_mean_size": 2.7}, "BEEF-vdW against rev-vdW-DF2": {"on_each_member's_sign": {"agree": 13, "disagree": 0, "too_close_to_tell": 1}, "on_each_pair's_order": {"agree": 41, "disagree": 0, "too_close_to_tell": 50}, "mean_difference": 0.209, "mean_absolute_difference_as_percent_of_the_mean_size": 13.7, "mean_absolute_difference_in_changes_between_members_as_percent_of_their_mean_size": 3.6}}}]}